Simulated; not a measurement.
{"subject": "a clean grain boundary", "material": "NiAl (CsCl type)", "boundary": "Σ27 (552)[1-10] symmetric tilt boundary", "method": "Plane-wave PAW DFT in our DFT code, at 0 K, without vibrations or spin–orbit coupling. The cell is a periodic bicrystal of 244 atoms, with two equivalent boundaries about 12 Å apart. r²SCAN relaxed its atoms (to 0.01 eV/Å, from a shaken start in place of the program's test for saddles) and its third vector, with the other two held at r²SCAN's bulk lattice. The boundary's energy is the bicrystal's excess over the perfect crystal, on the same k-points in the plane. The work of separation is the energy to part one boundary into two faces in the same repeat, so it has no plastic work and no larger reconstruction. The faces are as the cut leaves them, and may keep part of the boundary. r²SCAN relaxed the faces on a coarser mesh, and their energy is on the bicrystal's. The values in PBEsol and RPBE are single points on r²SCAN's structures, scaled evenly to each method's own bulk volume. The bicrystal's mesh has 32 k-points, a Gaussian smearing of 0.15 eV is extrapolated to none, and the smooth cutoff's middle is 480 eV in r²SCAN, 450 eV in PBEsol and 450 eV in RPBE. The search for lower electronic states was on for these energies.", "search": "Potentials only proposed the structures. 2,043 trials, many with annealing, varied the grains' slide and the boundary's number of atoms, in repeats of up to 2 coincidence cells, at the crystal's own composition. Most ran on the learned potential NEP89, and the learned potential PET-MAD ranked the best. The first two searches, which were independent, did not end on the same energy. r²SCAN relaxed 5 candidates, and this is the lowest that ended soundly, or the simplest within 0.003 J/m² plus 0.7% of it. The cut is the weakest that the potential found among 150 flat and wavy ones, with the two weakest compared in r²SCAN.", "lab_check": "Our energies of conducting compounds' boundaries have no lab check, as we found no usable measurement.", "our_tests": "These are of samples from all our crystals. Of 62 boundaries searched again, about three times as long and from other seeds, 4 fell by 3 to 5% in energy and no other by over 1%. In 30, grains 1.7 times as thick changed the energy by 1.3% on average (at most 6.5%), and the excess volume by 0.03 Å (10% of its mean). Relaxing 13 again, with no symmetry and the program's own tolerances and test for saddles, left 12 within 0.5%, while one grain of the other transformed. On six, VASP's r²SCAN was within 3% of our DFT code's in the work of separation, and in the energy within 4%, or 0.003 J/m² for a twin of 0.02.", "doubts": ["Its work of separation is an upper bound, as a larger repeat or a further search may find a weaker cut."], "geometry": {"relation": "The upper grain is the lower one turned by 180° about the boundary's normal.", "disorientation_deg": 31.6, "lower_grain's_directions": {"x": "[1-10]", "y": "[11-5]"}, "r²SCAN_lattice_constants_A": [2.864, 2.864, 2.864], "in_series": ["symmetric tilt about [1-10], at 148.4° (the tilt angle, which is 0° on (001))"]}, "boundary_energy_J_m2": {"r²SCAN": 1.394, "PBEsol": 1.301, "RPBE": 1.152}, "work_of_separation_J_m2": {"r²SCAN": 2.92, "PBEsol": 3.09, "RPBE": 2.38}, "agreement": "The methods agree on the sign of the boundary's energy, and span 17% of r²SCAN's value. The methods agree on the sign of the work of separation, and span 24% of r²SCAN's value.", "r²SCAN_form": {"about": "A bond joins unlike atoms within 3.1 Å, so any between like atoms go uncounted. An atom is disturbed if its nearest shells, of twelve or more atoms, lie, as a root mean square, over a tenth of the shortest bond from their places in either grain. A hole's radius is the distance from its middle to the nearest nucleus. Counts are for one boundary.", "excess_volume_A3_per_A2": 0.32, "repeat_in_coincidence_cells": 2, "repeat's_area_A2": 120.5, "the_boundary's_plane_is": "no mirror or glide plane", "disturbed_atoms_per_nm2": 51.4, "net_bonds_missing_per_nm2": 16.6, "bonds_cut_in_separation_per_nm2": 31.5, "shortest_distances_A": {"bicrystal": {"Al–Al": 2.51, "Al–Ni": 2.3, "Ni–Ni": 2.37}, "bulk": {"Al–Al": 2.86, "Al–Ni": 2.48, "Ni–Ni": 2.86}}, "roomiest_hole's_radius_A": {"bicrystal": 2.13, "bulk": 1.6}}, "r²SCAN_sites": {"about": "The 12 most disturbed of the boundary's unlike sites, and then the bulk's.", "columns": ["element", "height_over_the_boundary_A", "in_each_repeat", "bonds", "shortest_bond_A", "mean_bond_A", "voronoi_volume_A3"], "rows": [["Ni", 0.79, 1, 6, 2.38, 2.5, 11.8], ["Ni", -0.08, 1, 6, 2.43, 2.53, 11.8], ["Al", 0.06, 1, 6, 2.32, 2.55, 14.2], ["Ni", -0.08, 1, 8, 2.41, 2.57, 11.6], ["Al", -0.17, 1, 5, 2.34, 2.49, 13.9], ["Al", -0.23, 1, 7, 2.37, 2.57, 13.7], ["Ni", -0.67, 1, 7, 2.49, 2.56, 13.1], ["Al", 0.21, 1, 7, 2.33, 2.59, 13.9], ["Ni", 0.59, 1, 8, 2.4, 2.61, 13.1], ["Al", -0.76, 1, 7, 2.38, 2.47, 12.0], ["Al", -0.83, 1, 6, 2.34, 2.47, 12.7], ["Ni", -0.96, 1, 6, 2.3, 2.42, 11.5], ["Ni", "bulk", null, 8, 2.48, 2.48, 11.7], ["Al", "bulk", null, 8, 2.48, 2.48, 11.7]]}, "r²SCAN_other_forms": [{"repeat_in_coincidence_cells": 1, "boundary_energy_J_m2": 1.422, "excess_volume_A3_per_A2": 0.42}, {"repeat_in_coincidence_cells": 1, "boundary_energy_J_m2": 1.432, "excess_volume_A3_per_A2": 0.46}], "r²SCAN_structure": {"about": "The relaxed bicrystal, in Cartesian Å. One boundary lies at z = 12.20, and the other at about 0.", "cell": [[8.1, 0.0, 0.0], [4.05, 14.881, 0.0], [0.0, 0.0, 24.403]], "atoms": ["Al 8.60 13.95 0.06", "Al 6.66 6.22 0.21", "Ni 0.85 1.24 0.59", "Al 5.00 11.81 0.68", "Ni 8.95 4.41 0.68", "Ni 5.06 4.38 0.70", "Ni 9.09 11.73 0.79", "Ni 3.11 10.24 0.90", "Al 5.00 8.74 0.91", "Al 7.05 2.86 0.94", "Al 2.87 2.91 0.98", "Ni 6.89 10.22 1.01", "Al 9.03 9.15 1.17", "Ni 4.91 1.65 1.39", "Ni 2.85 7.73 1.72", "Al 2.86 0.32 1.76", "Ni 7.00 7.80 1.92", "Al 6.89 0.39 1.94", "Ni 4.85 13.82 2.09", "Ni 2.88 5.07 2.15", "Al 8.91 6.38 2.20", "Al 4.92 6.36 2.22", "Al 7.03 12.42 2.31", "Ni 9.01 13.85 2.34", "Al 10.94 12.36 2.35", "Ni 6.96 4.98 2.46", "Al 8.99 3.58 2.89", "Ni 4.93 11.01 2.89", "Al 4.88 3.62 2.93", "Ni 8.95 11.04 3.05", "Al 2.89 9.66 3.25", "Ni 2.92 2.23 3.35", "Al 6.96 9.70 3.36", "Ni 6.89 2.32 3.37", "Al 0.86 0.87 3.62", "Ni 4.93 8.32 3.64", "Ni 8.99 8.31 3.67", "Al 4.91 0.86 3.77", "Al 2.89 6.88 4.02", "Ni 6.92 14.31 4.04", "Ni 11.02 14.27 4.09", "Al 6.94 6.90 4.13", "Al 4.92 12.94 4.39", "Ni 8.94 5.53 4.49", "Ni 4.92 5.53 4.52", "Al 8.96 12.96 4.56", "Al 2.88 4.19 4.78", "Ni 11.02 11.58 4.83", "Ni 6.92 11.62 4.87", "Al 6.94 4.18 4.90", "Ni 0.88 2.77 5.18", "Al 4.91 10.20 5.23", "Ni 4.91 2.79 5.27", "Al 8.97 10.22 5.29", "Ni 2.89 8.81 5.57", "Al 2.88 1.38 5.63", "Al 6.95 1.40 5.65", "Ni 6.93 8.83 5.67", "Ni 0.86 0.00 5.95", "Al 4.91 7.46 6.03", "Al 8.97 7.46 6.03", "Ni 4.91 0.05 6.10", "Ni 2.90 6.07 6.38", "Al 10.98 13.54 6.41", "Al 6.94 13.54 6.42", "Ni 6.94 6.11 6.49", "Ni 4.91 12.15 6.75", "Al 8.96 4.69 6.80", "Al 4.93 4.71 6.84", "Ni 8.96 12.16 6.89", "Ni 2.90 3.33 7.11", "Al 10.98 10.74 7.19", "Al 6.94 10.75 7.22", "Ni 6.94 3.33 7.27", "Al 0.87 1.97 7.53", "Ni 4.90 9.39 7.55", "Ni 8.94 9.40 7.58", "Al 4.93 1.98 7.64", "Al 2.89 8.02 7.93", "Ni 2.91 0.63 7.97", "Al 6.94 8.04 8.01", "Ni 6.93 0.62 8.02", "Al 4.90 14.08 8.31", "Ni 8.98 6.60 8.38", "Ni 4.95 6.61 8.42", "Al 8.95 14.06 8.42", "Ni 11.01 12.68 8.66", "Al 2.90 5.22 8.69", "Ni 6.89 12.63 8.74", "Al 6.97 5.28 8.81", "Al 4.90 11.33 9.05", "Ni 8.95 3.88 9.15", "Al 8.98 11.34 9.17", "Ni 4.98 3.93 9.20", "Al 2.94 2.56 9.49", "Ni 2.89 9.89 9.66", "Ni 6.98 9.95 9.72", "Al 6.96 2.47 9.75", "Ni 0.93 1.13 9.81", "Al 8.95 8.53 9.84", "Al 4.88 8.58 9.86", "Ni 4.84 1.11 9.95", "Ni 2.94 7.11 10.13", "Al 6.90 14.55 10.16", "Al 10.90 14.55 10.27", "Ni 6.87 7.22 10.32", "Ni 4.89 13.28 10.67", "Al 10.97 11.96 11.03", "Ni 2.95 4.67 11.04", "Al 9.03 6.07 11.04", "Al 4.95 5.98 11.06", "Ni 7.04 4.63 11.11", "Al 7.10 12.07 11.15", "Ni 5.03 10.63 11.24", "Al 1.20 3.09 11.37", "Ni 9.07 10.44 11.39", "Al 4.89 3.13 11.44", "Ni 8.87 13.79 11.53", "Al 2.35 8.46 11.98", "Al 0.37 0.69 12.03", "Ni 6.05 1.06 12.12", "Ni 8.01 8.34 12.13", "Al 3.55 0.93 12.26", "Al 5.49 8.66 12.41", "Ni 11.30 13.64 12.80", "Al 7.15 3.07 12.88", "Ni 3.20 10.47 12.88", "Ni 7.09 10.50 12.90", "Ni 3.06 3.15 12.99", "Ni 9.04 4.64 13.10", "Al 7.15 6.14 13.11", "Al 5.10 12.02 13.14", "Al 9.28 11.97 13.18", "Ni 5.26 4.66 13.22", "Al 3.12 5.73 13.37", "Ni 7.24 13.23 13.59", "Ni 9.30 7.15 13.92", "Al 9.29 14.56 13.96", "Ni 5.15 7.08 14.12", "Al 5.26 14.49 14.14", "Ni 7.30 1.06 14.30", "Ni 9.27 9.81 14.36", "Al 3.24 8.50 14.41", "Al 7.22 8.52 14.42", "Al 5.12 2.46 14.51", "Ni 3.14 1.03 14.54", "Al 1.21 2.52 14.55", "Ni 5.19 9.90 14.66", "Al 3.15 11.30 15.09", "Ni 7.22 3.87 15.09", "Al 7.27 11.26 15.13", "Ni 3.20 3.84 15.26", "Al 9.26 5.22 15.45", "Ni 9.23 12.65 15.55", "Al 5.19 5.18 15.56", "Ni 5.26 12.56 15.57", "Al 11.29 14.01 15.82", "Ni 7.22 6.56 15.84", "Ni 3.16 6.57 15.87", "Al 7.24 14.02 15.97", "Al 9.26 8.00 16.23", "Ni 5.23 0.57 16.24", "Ni 1.13 0.61 16.29", "Al 5.21 7.98 16.34", "Al 7.23 1.94 16.59", "Ni 3.21 9.35 16.69", "Ni 7.23 9.35 16.72", "Al 3.19 1.92 16.76", "Al 9.27 10.69 16.98", "Ni 1.13 3.30 17.03", "Ni 5.23 3.26 17.07", "Al 5.21 10.70 17.10", "Ni 11.27 12.11 17.38", "Al 7.24 4.68 17.43", "Ni 7.24 12.09 17.47", "Al 3.18 4.66 17.49", "Ni 9.26 6.07 17.77", "Al 9.27 13.50 17.83", "Al 5.20 13.48 17.85", "Ni 5.22 6.05 17.88", "Ni 11.29 14.88 18.15", "Al 7.24 7.42 18.23", "Al 3.18 7.42 18.23", "Ni 7.24 14.83 18.31", "Ni 9.25 8.81 18.58", "Al 1.17 1.34 18.61", "Al 5.21 1.34 18.63", "Ni 5.21 8.77 18.69", "Ni 7.24 2.73 18.96", "Al 3.19 10.19 19.00", "Al 7.22 10.17 19.04", "Ni 3.19 2.72 19.09", "Ni 9.25 11.55 19.31", "Al 1.17 4.14 19.39", "Al 5.21 4.13 19.42", "Ni 5.21 11.55 19.47", "Al 11.28 12.91 19.74", "Ni 7.25 5.49 19.75", "Ni 3.21 5.48 19.78", "Al 7.22 12.90 19.84", "Al 9.26 6.86 20.13", "Ni 9.24 14.25 20.17", "Al 5.21 6.84 20.22", "Ni 5.22 14.26 20.23", "Al 7.25 0.80 20.51", "Ni 3.17 8.28 20.58", "Ni 7.20 8.27 20.62", "Al 3.20 0.82 20.63", "Ni 1.14 2.20 20.87", "Al 9.25 9.66 20.90", "Ni 5.26 2.25 20.94", "Al 5.18 9.60 21.01", "Al 7.25 3.55 21.26", "Ni 3.20 11.00 21.35", "Al 3.17 3.54 21.38", "Ni 7.17 10.95 21.40", "Al 9.21 12.32 21.69", "Ni 9.26 4.99 21.87", "Ni 5.17 4.93 21.93", "Al 5.19 12.41 21.95", "Ni 11.22 13.75 22.01", "Al 3.20 6.35 22.04", "Al 7.27 6.30 22.07", "Ni 7.31 13.77 22.15", "Ni 9.21 7.77 22.33", "Al 5.25 0.33 22.36", "Al 1.25 0.34 22.47", "Ni 5.28 7.66 22.52", "Ni 7.26 1.60 22.87", "Al 1.18 2.92 23.23", "Ni 9.19 10.21 23.24", "Al 3.12 8.81 23.25", "Al 7.20 8.90 23.26", "Ni 5.11 10.25 23.31", "Al 5.05 2.81 23.36", "Ni 7.12 4.25 23.44", "Al 10.95 11.79 23.57", "Ni 3.08 4.44 23.59", "Al 7.26 11.75 23.64", "Ni 3.28 1.09 23.73", "Al 9.80 6.42 24.18", "Al 11.78 14.19 24.23", "Ni 6.10 13.82 24.32", "Ni 4.14 6.54 24.33"]}, "notes_on_the_results": {"doubts": ["In r²SCAN the cleaved cell is spin-polarised."]}, "run_times": ["search for the boundary's low forms, on the learned potential NEP89 (in LAMMPS) and the learned potential PET-MAD, 4 runs: 1,341 to 1,850 s each on 16 vCPUs (AMD EPYC).", "r²SCAN relaxation of the bulk, in our DFT code (2 atoms): 13 s on 16 vCPUs (AMD EPYC).", "r²SCAN relaxation of one form of the boundary, with single points of it and of the perfect crystal, in our DFT code, 4 runs (120 to 124 atoms): 484 to 828 s each on 16 vCPUs (AMD EPYC, Intel Xeon).", "r²SCAN relaxation of one form of the boundary, with single points of it and of the perfect crystal, in our DFT code (244 atoms): 805 s on 32 vCPUs (AMD EPYC).", "r²SCAN single points of the bicrystal and the perfect crystal, in our DFT code, 3 runs (120 to 244 atoms): 652 to 1,996 s each on 32 vCPUs (AMD EPYC).", "search for the weakest cut, on the learned potential PET-MAD (244 atoms): 207 s on 16 vCPUs (AMD EPYC).", "r²SCAN relaxation and single point of the cleaved cell, in our DFT code, 2 runs (244 atoms): 3,115 to 4,626 s each on 32 vCPUs (AMD EPYC, Intel Xeon).", "PBEsol relaxation of the bulk, in our DFT code (2 atoms): 12 s on 16 vCPUs (AMD EPYC).", "PBEsol single points of the bicrystal and the perfect crystal, in our DFT code (244 atoms): 454 s on 32 vCPUs (AMD EPYC).", "PBEsol single point of the cleaved cell, in our DFT code, in which at least one calculation stopped for want of memory: 629 s on 32 vCPUs (Intel Xeon).", "PBEsol single point of the cleaved cell, in our DFT code (244 atoms): 683 s on 32 vCPUs (Intel Xeon).", "RPBE relaxation of the bulk, in our DFT code (2 atoms): 17 s on 16 vCPUs (AMD EPYC).", "RPBE single points of the bicrystal and the perfect crystal, in our DFT code (244 atoms): 950 s on 32 vCPUs (Intel Xeon).", "RPBE single point of the cleaved cell, in our DFT code, in which at least one calculation stopped for want of memory (244 atoms): 1,062 s on 32 vCPUs (AMD EPYC).", "RPBE single point of the cleaved cell, in our DFT code (244 atoms): 646 s on 32 vCPUs (AMD EPYC)."]}